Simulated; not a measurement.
{"formula": "La2WO4(TeO3)2", "space_group": "C2/c", "property": "band gap", "method": {"name": "HSE06, without phonons or spin–orbit coupling, but for the values that name the coupling", "program": "dft"}, "notes": ["The change that spin–orbit coupling makes to the gap is from HSE06 made self-consistent with it.", "Coordinates of k are in the reciprocal axes of the conventional cell."], "values": {"band_gap_eV": 4.83, "gap_type": "indirect", "valence_top_at": "zone-boundary point k = (1, 0, 0)", "conduction_bottom_at": "zone-boundary point k = (0.5, 0.5, −0.5)", "least_direct_gap_eV": 4.87, "least_direct_gap_at": "zone-boundary point k = (0.5, 0.5, −0.5)", "band_gap_with_spin_orbit_eV": 4.79, "least_direct_gap_with_spin_orbit_eV": 4.83}, "structure": {"cell": {"a": 12.968, "b": 5.578, "c": 12.238, "beta": 90.01}, "sites": [["La", "8f", 0.0969, 0.2417, 0.4434], ["W", "4e", 0, 0.7093, 0.25], ["Te", "8f", 0.1922, 0.2522, 0.1436], ["O", "8f", 0.0091, 0.3975, 0.6072], ["O", "8f", 0.0831, 0.1236, 0.0608], ["O", "8f", 0.1037, 0.0848, 0.7732], ["O", "8f", 0.1224, 0.4112, 0.2583], ["O", "8f", 0.2228, 0.4761, 0.5548]], "relaxed_in": "r²SCAN", "starting_structure": "a guess, made by putting other elements into another crystal's structure, and relaxing or resizing it with learned potentials"}, "ground_state": {"method": "r²SCAN", "program": "dft", "energy_above_hull_meV_per_atom": 0, "band_gap_eV": 3.9, "band_gap_with_spin_orbit_eV": 3.86, "magnetic_order": "none"}, "notes_on_the_results": {"on_the_method": {"known_error": "In our tests on 35 oxides of early transition metals to which it gave over 4 eV, HSE06's gap was always wider than the measured one, mostly an edge of absorption, by 1.0 eV on average."}}, "run_times": {"this_property": ["HSE06 single point with band energies, 2 runs (30 atoms): 24 s (9 k-points, bands at 3 k-points) and 66 s (24 k-points, bands at 4 k-points) on 16 vCPUs (Intel Xeon).", "HSE06+SOC single point with band energies (30 atoms, 9 k-points, bands at 3 k-points): 2.8 min on 32 vCPUs (Intel Xeon).", "Together these used 1.9 vCPU-hours."]}}